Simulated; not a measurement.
{"series": "Adsorption of Ta(NtBu)(NEt2)3 on the hydroxylated (100) faces of Si and Ge", "what_changes": "the share of Ge", "about": "These values are gathered from the members' own records, and the series may have further members that aren't given here. A pair of members is compared in the methods that have both. The methods disagree on it if two put it in opposite orders, each by more than any stated margin, and it's otherwise too close to tell if one is within that margin. Signs are counted likewise. A percentage is null where the mean size is within the margin. Agreement between methods doesn't show that they're right.", "quantities": [{"quantity": "adsorption energy, in eV", "methods_and_checks": ["Plane-wave PAW DFT, with one adsorbate in a periodic slab's cell. A learned potential proposed the poses, r²SCAN+rVV10 relaxed the best, and the other functionals took its lowest structure, which they relaxed again on metals and left as it was elsewhere, so another form may be lower in them. Each value is for the lowest structure found in which the adsorbate stays whole, counted from the clean slab and the free adsorbate, and is negative for binding. A member that reacted in every start, or in effect in its lowest structure, is missing. Reactions weren't searched for and no barrier was calculated, so a member with no remark on a lower product may be only metastable too. Members can also differ in their cell, as each one's coverage shows, and unlike surfaces in their slab's thickness and in how fully they're ended."], "members": [{"member": "Si(100)-(2×1), with one OH and one H on each dimer, and every OH on the same side of the row", "note": "0.4 per nm²; hydrogen-bonded; counted from a metastable form of the clean slab; the search also met a lower product of a reaction, at -2.02 eV in r²SCAN+rVV10; its class is unchecked against measurements", "r²SCAN+rVV10": -1.08, "rev-vdW-DF2": -0.99, "RPBE-D3": -0.96, "HSE06-D3": -1.12, "ωB97M-V": -1.17}, {"member": "Si₀.₅Ge₀.₅(100), with OH on each dimer's Si and H on its Ge, on alternate sides of the row", "note": "0.4 per nm²; hydrogen-bonded; its class is unchecked against measurements", "r²SCAN+rVV10": -1.14, "rev-vdW-DF2": -1.04, "RPBE-D3": -1.09, "HSE06-D3": -1.22, "ωB97M-V": -1.18}, {"member": "Ge(100)-(2×1), with one OH and one H on each dimer, and every OH on the same side of the row", "note": "0.4 per nm²; hydrogen-bonded; the search also met a lower product of a reaction, at -1.88 eV in r²SCAN+rVV10; its class is unchecked against measurements", "r²SCAN+rVV10": -1.11, "rev-vdW-DF2": -1.01, "RPBE-D3": -0.98, "HSE06-D3": -1.15, "ωB97M-V": -1.13}], "agreement": {"margin": 0.05, "all methods": {"on_each_member's_sign": {"agree": 3, "disagree": 0}, "on_each_pair's_order": {"agree": 0, "disagree": 0, "too_close_to_tell": 3}}, "rev-vdW-DF2 against r²SCAN+rVV10": {"on_each_member's_sign": {"agree": 3, "disagree": 0}, "on_each_pair's_order": {"agree": 0, "disagree": 0, "too_close_to_tell": 3}, "mean_difference": 0.0967, "mean_absolute_difference_as_percent_of_the_mean_size": 8.7, "mean_absolute_difference_in_changes_between_members_as_percent_of_their_mean_size": null}, "RPBE-D3 against r²SCAN+rVV10": {"on_each_member's_sign": {"agree": 3, "disagree": 0}, "on_each_pair's_order": {"agree": 1, "disagree": 0, "too_close_to_tell": 2}, "mean_difference": 0.1, "mean_absolute_difference_as_percent_of_the_mean_size": 9.0, "mean_absolute_difference_in_changes_between_members_as_percent_of_their_mean_size": null}, "HSE06-D3 against r²SCAN+rVV10": {"on_each_member's_sign": {"agree": 3, "disagree": 0}, "on_each_pair's_order": {"agree": 1, "disagree": 0, "too_close_to_tell": 2}, "mean_difference": -0.0533, "mean_absolute_difference_as_percent_of_the_mean_size": 4.8, "mean_absolute_difference_in_changes_between_members_as_percent_of_their_mean_size": null}, "ωB97M-V against r²SCAN+rVV10": {"on_each_member's_sign": {"agree": 3, "disagree": 0}, "on_each_pair's_order": {"agree": 0, "disagree": 0, "too_close_to_tell": 3}, "mean_difference": -0.05, "mean_absolute_difference_as_percent_of_the_mean_size": 4.5, "mean_absolute_difference_in_changes_between_members_as_percent_of_their_mean_size": null}}}]}